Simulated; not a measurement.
{"series": "On bare MgO(100), a reagent converts the oxide: one Mg atom leaves with CH₃ ligands, and the rest of the reagent stays", "what_changes": "the reagent", "about": "These values are gathered from the members' own records, and the series may have further members that aren't given here. A pair of members is compared in the methods that have both. The methods disagree on it if two put it in opposite orders, each by more than any stated margin, and it's otherwise too close to tell if one is within that margin. Signs are counted likewise. A percentage is null where the mean size is within the margin. Agreement between methods doesn't show that they're right.", "quantities": [{"quantity": "the energy of the conversion, in eV", "methods_and_checks": ["A model of a step in thermal atomic layer etching. Materials and reagents are varied systematically, so this pair needn't be a known or workable etch. Each value is the energy of its equation's right side less the left, so a large positive one is a very unfavourable step. What isn't in square brackets is a gas. Each gas is the one written molecule, though some would condense or form dimers, as those of Al and Ga do strongly. A conversion counts from the free reagent and the bare surface, so it includes the binding of all that stays. The merely adsorbed reagent may lie far lower, so a negative value doesn't show that the oxide is etched. Plane-wave PAW DFT, with no zero-point terms. Learned potentials proposed the structures, r²SCAN+rVV10 converged them, and any other method is a single point on those. RPBE has no dispersion term, so can put a state that dispersion binds, as it does a large adsorbed molecule, far too high. This sort of step hasn't been checked against measurements on surfaces. With two or more ligands on the atom, one search alone can miss a far lower form. "], "members": [{"member": "Al(CH₃)₃", "note": "[surface] + Al(CH₃)₃ → [converted surface, 1 CH₃] + Mg(CH₃)₂.", "r²SCAN+rVV10": 1.16, "HSE06-D3(BJ)": 1.12, "rev-vdW-DF2": 1.04, "RPBE": 1.19, "ωB97M-V": 1.02}, {"member": "B(CH₃)₃", "note": "[surface] + B(CH₃)₃ → [converted surface, 1 CH₃] + Mg(CH₃)₂.", "r²SCAN+rVV10": 4.38, "HSE06-D3(BJ)": 4.4, "rev-vdW-DF2": 4.03, "RPBE": 3.95, "ωB97M-V": 4.2}, {"member": "Ga(CH₃)₃", "note": "[surface] + Ga(CH₃)₃ → [converted surface, 1 CH₃] + Mg(CH₃)₂.", "r²SCAN+rVV10": 2.81, "HSE06-D3(BJ)": 2.85, "rev-vdW-DF2": 2.69, "RPBE": 2.85, "ωB97M-V": 2.76}, {"member": "In(CH₃)₃", "note": "[surface] + In(CH₃)₃ → [converted surface, 1 CH₃] + Mg(CH₃)₂.", "r²SCAN+rVV10": 2.19, "HSE06-D3(BJ)": 2.26, "rev-vdW-DF2": 2.24, "RPBE": 2.5, "ωB97M-V": 2.21}, {"member": "Zn(CH₃)₂", "note": "[surface] + Zn(CH₃)₂ → [converted surface] + Mg(CH₃)₂.", "r²SCAN+rVV10": 2.96, "HSE06-D3(BJ)": 3.02, "rev-vdW-DF2": 2.98, "RPBE": 3.02, "ωB97M-V": 2.9}], "agreement": {"margin": 0.03, "all methods but RPBE": {"on_each_member's_sign": {"agree": 5, "disagree": 0}, "on_each_pair's_order": {"agree": 10, "disagree": 0}}, "all methods": {"on_each_member's_sign": {"agree": 5, "disagree": 0}, "on_each_pair's_order": {"agree": 10, "disagree": 0}}, "HSE06-D3(BJ) against r²SCAN+rVV10": {"on_each_member's_sign": {"agree": 5, "disagree": 0}, "on_each_pair's_order": {"agree": 10, "disagree": 0}, "mean_difference": 0.03, "mean_absolute_difference_as_percent_of_the_mean_size": 1.7, "mean_absolute_difference_in_changes_between_members_as_percent_of_their_mean_size": 3.6}, "rev-vdW-DF2 against r²SCAN+rVV10": {"on_each_member's_sign": {"agree": 5, "disagree": 0}, "on_each_pair's_order": {"agree": 10, "disagree": 0}, "mean_difference": -0.104, "mean_absolute_difference_as_percent_of_the_mean_size": 4.9, "mean_absolute_difference_in_changes_between_members_as_percent_of_their_mean_size": 13.0}, "ωB97M-V against r²SCAN+rVV10": {"on_each_member's_sign": {"agree": 5, "disagree": 0}, "on_each_pair's_order": {"agree": 10, "disagree": 0}, "mean_difference": -0.082, "mean_absolute_difference_as_percent_of_the_mean_size": 3.3, "mean_absolute_difference_in_changes_between_members_as_percent_of_their_mean_size": 6.8}, "RPBE against r²SCAN+rVV10": {"on_each_member's_sign": {"agree": 5, "disagree": 0}, "on_each_pair's_order": {"agree": 10, "disagree": 0}, "mean_difference": 0.002, "mean_absolute_difference_as_percent_of_the_mean_size": 6.4, "mean_absolute_difference_in_changes_between_members_as_percent_of_their_mean_size": 20.9}}}]}